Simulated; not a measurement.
{"material": "amorphous Si₄₈Sr₃₂Sc₂₀ oxide", "family": "silicate, aluminate and oxynitride glasses", "design": {"Al": 0, "Mg": 0, "Sr": 32, "La": 0, "Y": 0, "Sc": 20, "Ta": 0, "Ti": 0, "nitrogen": 0}, "nominal_atomic_percent": {"Si": 18.61, "Sr": 12.4, "Sc": 7.75, "O": 61.24}, "method": "One small cell of this glass, which a learned potential quenched from the melt. r²SCAN in the DFT code relaxed the atoms without spin, in a cell whose volume the potential had set, and HSE06 was run on the result. A gap lies between a cell's highest filled and lowest empty levels at Γ, so tail and defect states count. The formation energy is from the elements' crystals and O₂ and N₂ molecules, with no correction. The quench is many orders of magnitude faster than any real melt's, and the glass has no hydrogen or pores, so a deposited film may be denser or lighter. This composition may crystallise or unmix when it is really melted.", "check_against_measurements": "None of these values has been checked against measurements.", "atoms_in_the_cell": {"O": 49, "Sc": 6, "Si": 15, "Sr": 10}, "shows_crystalline_order": false, "formation_energy_ev_per_atom": -3.216, "r2scan_gap_ev": 4.107, "hse06_gap_ev": 5.314, "relaxation": {"converged": true, "steps": 5, "energy_change_ev": -0.1, "largest_force_left_ev_per_angstrom": 0.041}, "structure_from_the_learned_potential": {"cubic_cell_side_angstrom": 10.481, "positions_angstrom": {"O": [[8.38, 0.0, 5.881], [3.789, 10.065, 0.874], [4.825, 6.961, 10.041], [3.913, 2.191, 2.441], [3.575, 1.276, 6.966], [8.277, 8.702, 2.183], [5.497, 1.591, 5.112], [9.016, 1.072, 2.272], [6.617, 0.342, 2.848], [9.821, 8.962, 4.571], [9.153, 8.127, 6.973], [10.271, 2.988, 0.908], [4.591, 2.346, 10.355], [6.314, 8.206, 4.784], [8.59, 3.834, 4.067], [5.336, 0.164, 8.659], [4.628, 6.917, 6.427], [3.432, 3.303, 5.466], [6.177, 5.158, 4.124], [5.468, 3.012, 7.312], [2.16, 4.206, 0.911], [0.375, 2.605, 3.464], [6.973, 6.636, 1.271], [8.313, 6.342, 8.679], [4.752, 8.058, 2.206], [2.465, 5.478, 7.161], [8.371, 6.448, 3.57], [2.849, 9.612, 8.195], [6.046, 4.674, 10.361], [3.277, 9.762, 3.453], [4.739, 9.525, 6.365], [7.158, 0.872, 0.286], [9.718, 6.693, 1.306], [10.233, 3.132, 6.04], [7.75, 3.04, 8.668], [0.491, 4.512, 9.31], [8.283, 8.912, 9.45], [2.074, 8.09, 1.602], [6.629, 7.991, 7.534], [7.977, 5.311, 6.065], [1.089, 0.801, 1.57], [7.013, 2.866, 1.936], [1.74, 2.189, 9.7], [3.116, 6.361, 4.489], [0.512, 9.923, 6.898], [4.649, 5.427, 1.891], [0.922, 7.986, 8.813], [0.508, 5.064, 4.438], [2.01, 7.873, 6.321]], "Sc": [[2.986, 1.396, 0.68], [6.192, 1.977, 9.216], [4.997, 6.689, 3.643], [7.835, 9.487, 3.991], [5.197, 3.445, 1.394], [4.68, 0.707, 3.525]], "Si": [[4.157, 10.386, 7.622], [5.556, 6.038, 0.635], [8.362, 7.086, 2.05], [8.134, 7.876, 8.26], [1.08, 3.49, 10.426], [10.457, 1.826, 2.072], [5.651, 8.216, 6.269], [7.446, 1.33, 1.79], [3.385, 8.96, 2.025], [7.737, 5.215, 4.489], [1.544, 8.831, 7.607], [10.175, 3.69, 4.531], [9.624, 9.454, 6.109], [4.538, 2.389, 6.146], [3.018, 6.556, 6.125]], "Sr": [[7.862, 2.394, 6.319], [2.602, 4.106, 3.395], [2.342, 6.424, 10.137], [6.081, 9.164, 0.145], [10.27, 9.126, 0.39], [6.198, 5.283, 7.875], [1.793, 3.018, 7.351], [10.229, 5.766, 7.183], [8.582, 4.591, 10.394], [0.797, 7.318, 3.586]]}}, "structure_relaxed_by_dft": {"cubic_cell_side_angstrom": 10.481, "positions_angstrom": {"O": [[8.368, 10.457, 5.886], [3.8, 10.1, 0.905], [4.841, 6.961, 10.035], [3.938, 2.194, 2.472], [3.564, 1.257, 6.943], [8.236, 8.71, 2.19], [5.504, 1.605, 5.125], [9.033, 1.078, 2.268], [6.638, 0.363, 2.877], [9.789, 8.931, 4.577], [9.154, 8.091, 6.97], [10.273, 2.982, 0.883], [4.619, 2.369, 10.401], [6.322, 8.196, 4.788], [8.575, 3.866, 4.045], [5.323, 0.169, 8.656], [4.629, 6.906, 6.406], [3.431, 3.306, 5.481], [6.148, 5.157, 4.096], [5.46, 2.987, 7.334], [2.171, 4.151, 0.918], [0.368, 2.651, 3.454], [6.994, 6.624, 1.253], [8.306, 6.318, 8.704], [4.765, 8.09, 2.215], [2.453, 5.468, 7.132], [8.346, 6.468, 3.57], [2.851, 9.598, 8.177], [6.04, 4.664, 10.379], [3.281, 9.779, 3.473], [4.758, 9.515, 6.365], [7.189, 0.843, 0.285], [9.734, 6.745, 1.326], [10.206, 3.189, 6.031], [7.737, 3.041, 8.671], [0.514, 4.51, 9.301], [8.293, 8.901, 9.429], [2.098, 8.109, 1.606], [6.632, 7.973, 7.542], [7.933, 5.312, 6.055], [1.123, 0.831, 1.606], [7.045, 2.868, 1.896], [1.754, 2.179, 9.693], [3.118, 6.358, 4.472], [0.489, 9.895, 6.898], [4.64, 5.458, 1.881], [0.942, 7.972, 8.805], [0.491, 5.107, 4.419], [2.014, 7.87, 6.299]], "Sc": [[3.01, 1.431, 0.703], [6.206, 1.974, 9.234], [4.993, 6.699, 3.623], [7.828, 9.482, 3.997], [5.222, 3.448, 1.431], [4.683, 0.706, 3.552]], "Si": [[4.157, 10.38, 7.606], [5.567, 6.036, 0.628], [8.357, 7.099, 2.053], [8.14, 7.852, 8.258], [1.089, 3.477, 10.406], [10.467, 1.845, 2.069], [5.661, 8.196, 6.276], [7.463, 1.32, 1.786], [3.396, 8.993, 2.046], [7.707, 5.229, 4.475], [1.546, 8.815, 7.588], [10.151, 3.732, 4.514], [9.601, 9.425, 6.11], [4.534, 2.386, 6.157], [3.016, 6.549, 6.112]], "Sr": [[7.842, 2.398, 6.321], [2.59, 4.102, 3.409], [2.356, 6.419, 10.163], [6.071, 9.164, 0.113], [10.255, 9.137, 0.361], [6.182, 5.262, 7.882], [1.783, 2.989, 7.341], [10.19, 5.704, 7.19], [8.56, 4.538, 10.413], [0.823, 7.368, 3.583]]}}, "run_times": ["a learned potential's quench at 7 K/ps in LAMMPS, 4 melts to a run, 4 runs (400 to 402 atoms): 3,607 to 3,643 s each on 4 vCPUs (AMD EPYC).", "a learned potential's quench of 6 small cells in LAMMPS (80 atoms): 264 s on 4 vCPUs (AMD EPYC).", "r²SCAN relaxation, 5 runs (80 atoms): 26 to 72 s each on 16 vCPUs (AMD EPYC, Intel Xeon).", "r²SCAN single point, 5 runs (80 atoms): 7 to 15 s each on 16 vCPUs (AMD EPYC).", "HSE06 single point, 5 runs (80 atoms): 17 to 23 s each on 16 vCPUs (AMD EPYC)."]}